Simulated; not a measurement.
{"material": "Fm-3m Ni(110) on P6₃/mmc MoTe₂(0001)", "family": "metals on semiconductors and insulators", "design": {"substrate": "MoTe2", "film": "Ni", "fit": 1}, "method": "One abrupt interface between two stoichiometric slabs in vacuum, at 0 K, with the film strained to the substrate. Indices are on the axes of each space group's standard setting. Each crystal was relaxed beforehand in r²SCAN+rVV10 in VASP. The learned potential PET-MAD ranked its faces and endings, and with D3 chose the arrangement, and but for magnetic metals and some other magnets set the film's thinning and inner displacements and each slab's far face, which DFT holds as they are. r²SCAN+rVV10 in our DFT code (PAW, 480 eV, dipole correction) relaxed up to 6 Å on each side of the interface, and the same atoms of each slab alone, for up to three pairs of endings. The values are those of the pair with the highest work of separation less the cost of its two cuts, which is the potential's less what the bare slabs gain in DFT. Band edges are those of the unstrained bulk crystals in HSE06, plus any spin–orbit shift from r²SCAN in VASP, lined up by the atoms' potentials in each slab's middle, and followed to the interface along any field there.", "check_against_measurements": {"summary": "The barriers were compared with published measurements on 249 pairs, whatever face was measured and with a pair's two barriers related by its measured gap, and were 0.45 eV off for electrons and 0.53 for holes (root mean square), with the largest misses on wide gaps. Their differences between two substrates under one metal beat predicting none, though for electrons only narrowly without the gaps of over 5 eV, but those between two metals on one substrate didn't: they were 0.44 eV off against 0.38, though 70% of those measured at 0.2 eV or more had the right sign. The works were compared with those of 62 pairs, mostly from liquid drops on ceramics or glass and then raised by 28% (the median by which the solid metals' calculated surface energies exceed their liquids' measured surface tensions), and were 0.76 J/m² too high on average, most of all on nitrides, SiC and diamond, and their differences were worse than predicting none (1.04 against 0.54 J/m²). The dipole is unchecked. Where two metals' barriers were calculated to differ by 0.65 eV or more, the measured difference was typically a third of that, so a ranking of metals is the calculation's, and may not hold in real contacts. The 25 electron barriers that were calculated at 0.6 eV or less, with 1.5 eV or more for holes, were 0.5 eV too low on average. About a fifth of the library was added after this comparison: most of its magnets, ordered alloys and semimetals, every crystal of over 24 atoms, and those with Pr, Nd or a noble gas. Eleven electron barriers with those metals, seven of them Cr's, were then 0.77 eV off, or 0.43 without Cr on BN, which was 2.2 eV too low. Three more were stopped unfinished.", "properties": {"electron barrier": {"bar": "missed, with an error in a change of substrate of 0.63 eV, against a bar of 0.40 and 1.31 for predicting no change", "least_change_taken_as_resolved": "0.65 eV"}, "hole barrier": {"bar": "missed, with an error in a change of substrate of 0.80 eV, against a bar of 0.40 and 1.71 for predicting no change", "least_change_taken_as_resolved": "0.8 eV"}}, "failed": {"a barrier's change between two metals on one substrate": "an error of 0.44 eV, against a bar of 0.40 and 0.38 for predicting no change", "work of separation": "an error in a change of 1.04 J/m², against a bar of 0.45 and 0.54 for predicting no change"}}, "known_limit": "Against measurements of liquid metals on crystals with a gap, this method's works of separation did worse than predicting no change. They are those of ideal, clean faces, and can be many times the measured ones, above all on diamond, SiC and nitrides.", "warnings": ["Nothing tests how far the two crystals would react in time, or whether this interface could be grown. Other faces, endings or oxygen contents can give very different values."], "substrate": {"formula": "MoTe2", "space_group": "P6_3/mmc", "lattice_lengths_A": [3.546, 3.546, 14.239], "face": "(0001)", "cells_in_the_ending": 1, "outer_planes_before_relaxing": "Te, Mo at 1.8 Å", "on_the_relaxed_bare_face": "each element's outermost atom lies at a depth of 0.0 Å for Te and 1.8 Å for Mo", "hse06_gap_eV": 1.21, "r2scan_rvv10_gap_without_spin_orbit_coupling_eV": 0.9, "spin_orbit_coupling_included": true, "bare_ionisation_energy_eV": 5.14, "bare_electron_affinity_eV": 3.93}, "film": {"formula": "Ni", "space_group": "Fm-3m", "lattice_lengths_A": [3.469, 3.469, 3.469], "face": "(110)", "cells_in_the_ending": 1, "outer_planes_before_relaxing": "Ni, Ni at 1.2 Å, Ni at 2.5 Å", "note": "The lattice lengths are the unstrained crystal's, and the bare levels the strained film's.", "bare_work_function_eV": 4.36}, "fit": "5 cells of Ni(110) on 4 of MoTe₂(0001), with [001] along [11-20], in 43.6 Å² and 98 atoms; the film is strained by +2.2% and +0.1% in the plane and −1.3% along its normal", "values": {"electron_barrier_eV": 0.46, "hole_barrier_eV": 0.75, "work_of_separation_J_per_m2": 1.39, "shortest_distance_across_A": 2.38, "interface_dipole_eV": -0.03}, "standard_errors": {}, "definitions": {"electron_barrier_eV": "The substrate's conduction edge less the Fermi level.", "hole_barrier_eV": "The Fermi level less the substrate's valence edge.", "work_of_separation_J_per_m2": "The energy to part the interface into two relaxed slabs, with the film still strained.", "shortest_distance_across_A": "The shortest distance between an atom of the substrate and one of the film.", "interface_dipole_eV": "How far joining raises the film's levels against the substrate's, from where a common vacuum level puts them."}, "search": ["the learned potential PET-MAD, with D3's dispersion, relaxed 32 placings, and has a work of separation of 1.95 J/m² for this one", "MoTe₂ ends, before relaxing and in one cell of its face, in Te, Mo at 1.8 Å", "in the search, ferromagnetic Ni kept its bulk's structure throughout"], "other_endings": [], "bonding": "shortest distance across 2.38 Å (Ni–Te, the film's atom first); contacts within 1.17 times their covalent radii and 0.7 Å of both atoms' shortest: Ni–Te 16.1 per nm² at 2.38–2.71 Å", "structure": {"cell_A": [[3.546, 0.0, 0.0], [0.0, 12.283, 0.0], [0.0, 0.0, 51.2]], "symbols": "Te Mo Te Te Mo Te Te Mo Te Te Mo Te Te Mo Te Te Mo Te Te Mo Te Te Mo Te Te Mo Te Te Mo Te Te Mo Te Te Mo Te Te Mo Te Te Mo Te Te Mo Te Te Mo Te Ni Ni Ni Ni Ni Ni Ni Ni Ni Ni Ni Ni Ni Ni Ni Ni Ni Ni Ni Ni Ni Ni Ni Ni Ni Ni Ni Ni Ni Ni Ni Ni Ni Ni Ni Ni Ni Ni Ni Ni Ni Ni Ni Ni Ni Ni Ni Ni Ni Ni", "substrate_atoms": 48, "positions_from_the_learned_potential_A": [[1.77, 1.02, 6.69], [3.54, 2.05, 8.48], [1.77, 1.02, 10.28], [0.0, 2.05, 13.75], [1.77, 1.02, 15.55], [0.0, 2.05, 17.35], [1.77, 1.02, 20.87], [0.0, 2.05, 22.67], [1.77, 1.02, 24.46], [0.01, 2.02, 27.92], [1.78, 1.09, 29.71], [0.01, 2.01, 31.74], [3.54, 4.09, 6.69], [1.77, 5.12, 8.48], [3.54, 4.09, 10.28], [1.77, 5.12, 13.75], [3.55, 4.09, 15.55], [1.77, 5.12, 17.35], [3.55, 4.09, 20.87], [1.77, 5.12, 22.67], [3.55, 4.09, 24.46], [1.79, 5.08, 28.03], [0.02, 3.97, 29.78], [1.79, 5.08, 31.48], [1.77, 7.17, 6.69], [3.54, 8.19, 8.48], [1.77, 7.16, 10.28], [0.0, 8.19, 13.75], [1.77, 7.17, 15.55], [0.0, 8.19, 17.35], [1.77, 7.17, 20.87], [0.0, 8.19, 22.67], [1.77, 7.17, 24.46], [0.01, 8.08, 27.92], [1.78, 7.2, 29.77], [0.01, 8.24, 31.71], [3.54, 10.24, 6.69], [1.77, 11.26, 8.48], [3.54, 10.24, 10.28], [1.77, 11.26, 13.75], [3.55, 10.24, 15.55], [1.77, 11.26, 17.35], [3.55, 10.24, 20.87], [1.77, 11.26, 22.67], [3.55, 10.24, 24.46], [1.79, 11.25, 27.91], [0.01, 10.11, 29.65], [1.78, 11.23, 31.3], [0.02, 5.06, 44.51], [1.8, 3.83, 43.3], [0.02, 5.06, 42.09], [1.8, 3.83, 40.88], [0.02, 5.06, 39.66], [1.8, 3.83, 38.45], [0.02, 5.06, 37.24], [1.8, 3.83, 36.03], [0.02, 5.06, 34.82], [1.8, 3.83, 33.61], [0.02, 7.52, 44.51], [1.8, 6.29, 43.3], [0.02, 7.52, 42.09], [1.8, 6.29, 40.88], [0.02, 7.52, 39.66], [1.8, 6.29, 38.45], [0.02, 7.52, 37.24], [1.8, 6.29, 36.03], [0.02, 7.52, 34.82], [1.8, 6.29, 33.61], [0.02, 9.97, 44.51], [1.8, 8.75, 43.3], [0.02, 9.97, 42.09], [1.8, 8.75, 40.88], [0.02, 9.97, 39.66], [1.8, 8.75, 38.45], [0.02, 9.97, 37.24], [1.8, 8.75, 36.03], [0.02, 9.97, 34.82], [1.8, 8.75, 33.61], [0.02, 0.15, 44.51], [1.8, 11.2, 43.3], [0.02, 0.15, 42.09], [1.8, 11.2, 40.88], [0.02, 0.15, 39.66], [1.8, 11.2, 38.45], [0.02, 0.15, 37.24], [1.8, 11.2, 36.03], [0.02, 0.15, 34.82], [1.8, 11.2, 33.61], [0.02, 2.6, 44.51], [1.8, 1.38, 43.3], [0.02, 2.6, 42.09], [1.8, 1.38, 40.88], [0.02, 2.6, 39.66], [1.8, 1.38, 38.45], [0.02, 2.6, 37.24], [1.8, 1.38, 36.03], [0.02, 2.6, 34.82], [1.8, 1.38, 33.61]], "relaxed_positions_A": [[1.77, 1.02, 6.69], [3.54, 2.05, 8.48], [1.77, 1.02, 10.28], [0.0, 2.05, 13.75], [1.77, 1.02, 15.55], [0.0, 2.05, 17.35], [1.77, 1.02, 20.87], [0.0, 2.05, 22.67], [1.77, 1.02, 24.46], [0.01, 2.02, 27.9], [1.78, 1.05, 29.7], [0.01, 2.01, 31.63], [3.54, 4.09, 6.69], [1.77, 5.12, 8.48], [3.54, 4.09, 10.28], [1.77, 5.12, 13.75], [3.55, 4.09, 15.55], [1.77, 5.12, 17.35], [3.55, 4.09, 20.87], [1.77, 5.12, 22.67], [3.55, 4.09, 24.46], [1.78, 5.09, 27.98], [0.01, 4.01, 29.74], [1.79, 5.08, 31.48], [1.77, 7.17, 6.69], [3.54, 8.19, 8.48], [1.77, 7.16, 10.28], [0.0, 8.19, 13.75], [1.77, 7.17, 15.55], [0.0, 8.19, 17.35], [1.77, 7.17, 20.87], [0.0, 8.19, 22.67], [1.77, 7.17, 24.46], [0.01, 8.11, 27.9], [1.78, 7.19, 29.74], [0.01, 8.24, 31.63], [3.54, 10.24, 6.69], [1.77, 11.26, 8.48], [3.54, 10.24, 10.28], [1.77, 11.26, 13.75], [3.55, 10.24, 15.55], [1.77, 11.26, 17.35], [3.55, 10.24, 20.87], [1.77, 11.26, 22.67], [3.55, 10.24, 24.46], [1.78, 11.25, 27.9], [0.01, 10.15, 29.65], [1.78, 11.22, 31.36], [0.02, 5.06, 44.52], [1.8, 3.83, 43.31], [0.02, 5.06, 42.1], [1.8, 3.83, 40.89], [0.02, 5.06, 39.68], [1.8, 3.83, 38.47], [0.02, 5.06, 37.26], [1.8, 3.82, 36.05], [0.02, 5.06, 34.84], [1.8, 3.85, 33.69], [0.02, 7.52, 44.52], [1.8, 6.29, 43.31], [0.02, 7.52, 42.1], [1.8, 6.29, 40.89], [0.02, 7.52, 39.68], [1.8, 6.29, 38.47], [0.02, 7.52, 37.25], [1.8, 6.3, 36.05], [0.02, 7.51, 34.82], [1.8, 6.26, 33.69], [0.02, 9.97, 44.52], [1.8, 8.74, 43.31], [0.02, 9.97, 42.1], [1.8, 8.74, 40.89], [0.02, 9.97, 39.68], [1.8, 8.75, 38.46], [0.02, 9.97, 37.25], [1.8, 8.74, 36.03], [0.02, 9.96, 34.82], [1.8, 8.72, 33.6], [0.02, 0.15, 44.52], [1.8, 11.2, 43.31], [0.02, 0.15, 42.1], [1.8, 11.2, 40.89], [0.02, 0.15, 39.68], [1.8, 11.2, 38.48], [0.02, 0.15, 37.25], [1.8, 11.2, 36.05], [0.02, 0.15, 34.81], [1.79, 11.2, 33.74], [0.02, 2.6, 44.52], [1.8, 1.37, 43.31], [0.02, 2.6, 42.1], [1.8, 1.37, 40.89], [0.02, 2.6, 39.68], [1.8, 1.37, 38.46], [0.02, 2.6, 37.25], [1.8, 1.37, 36.02], [0.02, 2.61, 34.81], [1.8, 1.41, 33.57]], "largest_force_eV_per_A": 0.055}, "run_times": ["structure search with the learned potential PET-MAD and D3 (98 atoms): 153 s on 16 vCPUs (AMD EPYC).", "r²SCAN+rVV10 potentials and edges of a bulk crystal in our DFT code (6 atoms): 4 s on 16 vCPUs (AMD EPYC).", "HSE06 band edges of a bulk crystal in our DFT code (6 atoms): 31 s on 16 vCPUs (Intel Xeon).", "r²SCAN+rVV10 relaxation of a slab in our DFT code, 3 runs (48 to 98 atoms): 49 to 3,291 s each on 16 vCPUs (AMD EPYC).", "r²SCAN+rVV10 single point of a slab in our DFT code (98 atoms): 4,037 s on 60 vCPUs (Intel Xeon).", "r²SCAN+rVV10 single point of a slab in our DFT code, 2 runs (48 to 50 atoms): 99 to 135 s each on 16 vCPUs (AMD EPYC)."]}